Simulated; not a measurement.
{"reaction": "SnH(CH3)3 + BH3 → SnH2(CH3)2 + BH2CH3", "what": "Exchange of ligands in the gas: CH3 on Sn changes places with H on the B of BH3.", "about": "One reaction of two uncharged molecules in the gas. The first is a precursor for atomic layer or chemical vapour deposition, a fragment of one or the product of its earlier exchanges, and the other a co-reactant, etchant, by-product or radical that it may meet. Such reactions run where doses overlap, and are only analogues of those on a surface. The reaction was listed by rule, so the same pair may react faster in another way, and its molecules may never have been made. Each is taken as a monomer, though some, such as BH3 and many of Al's, dimerise. Formulas show which atoms are joined, and no multiple bonds.", "method": {"program": "PySCF 2.15.1, in Gaussian basis sets with density fitting. Elements beyond Kr have scalar-relativistic core potentials, and lighter ones no relativity.", "search": "The learned potential OrbMol-v2 searched each molecule's shapes, conformers and spins. It sought the path from random guesses with the bonds half made, and by drawing the free molecules together, and followed each saddle down on both sides. Isomers of one complex are taken to interconvert freely.", "structures": "The lowest few forms of each molecule and the lowest path's saddles were relaxed in ωB97X-D3(BJ), in def2-TZVP with def2-SVP on C and H. So were that path's intermediates, and the reactants' complex and the deepest one where the potential binds them by over 34 kJ/mol, in one whole spin. That functional also gave the harmonic vibrations (by finite differences), the dipoles, the Mayer bond orders and the Hirshfeld charges, whose free atoms are spherical, spin-restricted Hartree–Fock ones.", "energies": "Single points on those structures in def2-TZVPD, with no counterpoise correction. ωB97M-V is the main method, and each molecule has the spin that is lowest in it. Open shells are unrestricted, and so is a singlet saddle, pair's complex or molecule with a partly filled d shell, where ωB97X-D3(BJ) finds that lower. Those states were tested for stability only in that functional, from which the others start. The d⁰ molecules of Cr, Ru and Os were tested too, unless a doubt says otherwise, but are taken as open shells only where all four functionals prefer that by 8 kJ/mol or more, since exact exchange favours it. Other singlet molecules are restricted and untested. r²SCAN has no exact exchange, and usually puts barriers too low. Spin–orbit coupling is left out, but for the levels of free O, OH and halogen atoms, which are from separate first-order PBE0 runs in our DFT code.", "CCSD(T)": "On restricted Hartree–Fock orbitals with a frozen core, in def2-TZVPP, plus MP2's change on going to def2-QZVPP. It isn't extrapolated to a complete basis. Transition metals' outer s and p shells, and the d shells of Ga to Br and In to I, are correlated in these valence bases with no counterpoise correction, which overbinds their saddles and complexes (by up to 26 kJ/mol, or 39%, in a few tests in MP2).", "thermal_terms": "Ideal gases at 1 bar, of rigid rotors with unscaled harmonic vibrations, each in one conformer. The entropy of modes under about 100 cm⁻¹ is damped by Grimme's formula. All the methods share these terms.", "rates": "Transition-state theory from the free reactants over each saddle, with Eckart's tunnelling. That is in series with their meeting, as hard spheres 5 Å across, and with the products' parting, by detailed balance with such a meeting (or for a single product, with its falling apart at kT/h). They're forward rates, in the limit of high pressure, with any complex in a steady state. An error of 10 kJ/mol changes one eightfold at 300 °C. The shared entropies' error can be tenfold too, and isn't in the spread."}, "known_errors": ["Against measurements on small molecules, ωB97M-V missed three of our five marks. Its reaction enthalpies are off by 7 kJ/mol on average (8%) in 27 cases with no transition metal, which passed, and by 20 (24%) in 14 with one, which missed. Its 16 rates of abstraction are off threefold on average, which passed. Its 12 other rates are off twentyfold, and their changes between like cases by 106%, which missed. The worst are its only two of transition metals: Ti(NMe2)4 with NH3 is ten million times too slow, for no known reason, and Fe(CO)4 with H2, which changes spin, 20,000 times too fast. Its 20 activation energies are off by 7 kJ/mol (42%), which missed. In that order CCSD(T), which lacks that Ti case, is off by 6%, 16%, elevenfold, eightfold and 21%. Four more cases have no calculated rate. Nearly all the rates are of silanes and germanes, and none is of Mo, W, Ru, Rh or Ir, nor of an exchange between centres, a silylation, an addition to an oxo or a transfer of O.", "In 47 random cases with a rate, most of them small, a separate search from other random starts gave one over ten times higher in 1 (2%), by 300,000 times, and over ten times lower in 2.", "DFT refines only the potential's lowest saddle for a stage, unless that fails. "], "molecules": {"SnH(CH3)3": {"spin": "singlet", "reacting_bonds": ["Sn–C 2.13 Å, order 1.03"], "charges_e": ["Sn +0.47"], "dipole_D": 0.63, "symmetry_number": 3}, "BH3": {"spin": "singlet", "reacting_bonds": ["B–H 1.20 Å, order 0.98"], "charges_e": ["B +0.18"], "dipole_D": 0.0, "symmetry_number": 6}, "SnH2(CH3)2": {"spin": "singlet", "reacting_bonds": ["Sn–H 1.71 Å, order 0.94"], "charges_e": ["Sn +0.43"], "dipole_D": 0.81, "symmetry_number": 2}, "BH2CH3": {"spin": "singlet", "reacting_bonds": ["B–C 1.56 Å, order 1.16"], "charges_e": ["B +0.18"], "dipole_D": 0.71, "symmetry_number": 1}}, "reaction_enthalpy_at_298_K_kJ_mol": {"ωB97M-V": -32.9, "PW6B95-D3(BJ)": -34.3, "PBE0-D3(BJ)": -36.0, "r²SCAN-D4": -36.6, "CCSD(T)": -23.3, "range": "13.3 kJ/mol, 41% of their mean size", "signs": "agree"}, "of_which_zero_point_kJ_mol": 1.1, "reaction_entropy_at_298_K_J_mol_K": 19.8, "ωB97M-V_reaction_free_energy_at_1_bar_kJ_mol": {"100 °C": -40.6, "200 °C": -42.9, "300 °C": -45.2, "400 °C": -47.5}, "paths": [{"whole_spin": "singlet", "tries": 128, "path": "The lowest found. A lower one may exist.", "stages": [{"saddle_between": "the reactants' complex and the products' complex, by descents on the potential, whose saddle is like this one", "imaginary_mode_cm-1": "277i", "enthalpy_over_the_free_reactants_at_298_K_kJ_mol": {"ωB97M-V": 22.1, "PW6B95-D3(BJ)": 15.9, "PBE0-D3(BJ)": 10.2, "r²SCAN-D4": 11.1, "CCSD(T)": 26.3, "range": "16.1 kJ/mol, 94% of their mean size", "signs": "agree"}, "of_which_zero_point_kJ_mol": 13.3, "entropy_at_298_K_J_mol_K": -144.5, "parting": ["Sn–C 2.23 Å, order 0.69", "B–H 1.21 Å, order 0.84"], "forming": ["Sn–H 2.34 Å, order 0.11", "B–C 2.01 Å, order 0.46"], "other_bonds_between_the_two": ["Sn–B 2.69 Å, order 0.17"], "charge_on_the_first_reactants_atoms_e": 0.25, "structure_Å": "Sn 0.00 0.00 0.00; C -1.58 0.96 -1.25; H -1.56 1.93 -0.73; H -0.97 1.01 -2.16; H -2.61 0.88 -1.61; C 0.61 -1.92 -0.65; H 0.04 -2.71 -0.13; H 1.68 -2.06 -0.46; H 0.43 -2.01 -1.73; C 1.51 1.41 -0.57; H 1.18 2.44 -0.36; H 1.74 1.32 -1.64; H 2.43 1.22 0.00; H -0.32 0.20 1.66; B -2.52 -0.71 -0.62; H -2.38 -1.38 -1.61; H -3.62 -0.29 -0.38; H -2.00 -1.17 0.37"}], "lowest_complexes_found": [{"what": "the reactants' complex", "enthalpy_over_the_free_reactants_at_298_K_kJ_mol": {"ωB97M-V": -73.4, "PW6B95-D3(BJ)": -84.3, "PBE0-D3(BJ)": -92.9, "r²SCAN-D4": -92.4, "range": "19.5 kJ/mol, 23% of their mean size", "signs": "agree"}, "entropy_at_298_K_J_mol_K": -126.1, "parting": ["Sn–C 2.12 Å, order 1.09", "B–H 1.23 Å, order 0.77"], "forming": ["Sn–H 2.22 Å, order 0.18", "B–C 3.52 Å, order 0.00"], "other_bonds_between_the_two": ["Sn–B 2.47 Å, order 0.31", "H–B 1.29 Å, order 0.58"], "charge_on_the_first_reactants_atoms_e": 0.31}]}], "rates": {"°C": [100, 200, 300, 400], "log10_rate_constant_cm3_per_molecule_and_s": {"ωB97M-V": [-17.0, -16.2, -15.6, -15.2], "PW6B95-D3(BJ)": [-16.2, -15.5, -15.0, -14.7], "PBE0-D3(BJ)": [-15.4, -14.9, -14.5, -14.3], "r²SCAN-D4": [-15.5, -15.0, -14.6, -14.3], "CCSD(T)": [-17.6, -16.6, -16.0, -15.5], "range": [2.2, 1.7, 1.5, 1.2]}, "ωB97M-V_log10_chance_per_collision": [-7.8, -7.0, -6.5, -6.1], "ωB97M-V_limited_at_300_°C_by": "a saddle", "ωB97M-V_tunnelling_factor_at_the_highest_saddle": [1.1, 1.0, 1.0, 1.0]}, "run_times": ["search over shapes, conformers and spins, with the learned potential OrbMol-v2, 4 runs (4 to 14 atoms): 12 to 28 s each on 4 vCPUs (AMD EPYC, Intel Xeon).", "ωB97X-D3(BJ) relaxations and vibrations, and single points in four functionals, in PySCF, 4 runs (4 to 14 atoms): 14 to 308 s each on 4 vCPUs (AMD EPYC, Intel Xeon).", "search for a reaction's path, with the learned potential OrbMol-v2, 2 runs (18 atoms): 595 s each on 16 vCPUs (AMD EPYC).", "ωB97X-D3(BJ) saddle search and vibrations, and single points in four functionals, in PySCF (18 atoms): 786 s on 8 vCPUs (Intel Xeon).", "ωB97X-D3(BJ) relaxation of a complex, its vibrations, and single points in four functionals, in PySCF (18 atoms): 827 s on 8 vCPUs (Intel Xeon).", "CCSD(T) in a triple-zeta basis, and MP2 in that and a quadruple-zeta one, in PySCF, 2 runs (14 to 18 atoms): 773 to 2,178 s each on 16 vCPUs (AMD EPYC, Intel Xeon).", "CCSD(T) in a triple-zeta basis, and MP2 in that and a quadruple-zeta one, in PySCF, 2 runs (4 to 7 atoms): 5 to 24 s each on 4 vCPUs (AMD EPYC).", "CCSD(T) in a triple-zeta basis, and MP2 in that and a quadruple-zeta one, in PySCF (11 atoms): 235 s on 8 vCPUs (AMD EPYC)."]}